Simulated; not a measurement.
{"formula": "KBa3TaO6", "space_group": "R-3c", "property": "orbital make-up of the electronic states", "method": {"name": "r²SCAN, with Löwdin's projections of the states", "program": "our DFT code", "known_error": "In our tests on 61 crystals, our DFT code and VASP agreed within 0.05 eV on a centre and 1 point on a share nine times in ten, but another choice of orbitals often changes a share by 10 to 60% of itself, and typically moves a centre by 0.1 eV, or by 0.3 for an early metal's d and 0.7 for a metal's p."}, "notes": ["Our DFT code projects the states on free atoms' orbitals, made orthogonal by Löwdin's method, and our own script averages over energy, so counts and shares are approximate.", "A shell's centre is the mean energy of the middle 80% of its filled states, over all its element's atoms, and its marks are the means around their 10% and 90% points. Its count includes its share of the bonds, so a formally empty shell has one too.", "What a shell has below the lowest energy that is counted, as in the 2s bands of N, O and F, is left out, so its count can be short.", "Energies are from the valence-band top, and states are counted down to −12 eV, or −17 for K 3p and Ba 5p. A shell may have gaps between its marks, so its centre is a mean and needn't be a level. Weight in a distant band can pull a mark far out, and the centre too.", "The shares of the highest filled and the lowest empty state are means over any states that are degenerate with them. Those within 0.3 eV can differ, since a flatter band nearby can outweigh that state.", "The rest of the states lies in shells that aren't named, such as most elements' outer s, or in no orbital, as between the atoms. Most metals' empty p shells aren't projected on, so their neighbours' counts and shares take in part of that weight.", "The empty d shell of Ba is projected on for the shares, and not for the counts.", "The d shell of Ba is wide enough to take in part of the neighbours' states, so its weight in the filled states can be too high.", "These states are calculated without spin–orbit coupling, which would split Ba 5p and Ta 5d.", "The remaining notes are on the crystal's structure and ground state.", "In a wide-gap oxide of Ti, V, Nb, Ta, Mo or W, the gap in r²SCAN is typically 0 to 15% below the measured edge of absorption, by our tests."], "structure": {"cell": {"a": 10.204, "c": 12.735}, "sites": [["K", "6a", 0, 0, 0.25], ["Ba", "18e", 0.3535, 0, 0.25], ["Ta", "6b", 0, 0, 0], ["O", "36f", 0.0209, 0.1721, 0.4097]], "relaxed_in": "r²SCAN", "starting_structure": "a guess, made by putting other elements into another crystal's structure, and relaxing or resizing it with learned potentials"}, "values": {"filled_shells": {"K 3p": {"electrons_per_atom": 6.0, "centre_eV": -11.97, "lower_mark_eV": -12.1, "upper_mark_eV": -11.5}, "Ba 5p": {"electrons_per_atom": 5.9, "centre_eV": -10.66, "lower_mark_eV": -11.0, "upper_mark_eV": -9.9}, "Ta 5d": {"electrons_per_atom": 2.4, "centre_eV": -2.69, "lower_mark_eV": -3.8, "upper_mark_eV": -2.1}, "O 2p": {"electrons_per_atom": 5.2, "centre_eV": -1.29, "lower_mark_eV": -2.9, "upper_mark_eV": -0.2}}, "shares_within_0.3_eV_of_the_valence_band_top_percent": {"O 2p": 93, "Ba 5d": 3, "the rest": 4}, "shares_within_0.3_eV_of_the_conduction_band_bottom_percent": {"Ba 5d": 61, "Ta 5d": 20, "O 2p": 9, "the rest": 10}, "shares_of_the_highest_filled_state_percent": {"O 2p": 96, "Ba 5d": 1, "the rest": 4}, "shares_of_the_lowest_empty_state_percent": {"Ba 5d": 62, "Ta 5d": 21, "O 2p": 7, "the rest": 10}}, "ground_state": {"method": "r²SCAN", "program": "our DFT code", "energy_above_hull_meV_per_atom": 0, "magnetic_order": "none"}, "notes_on_the_results": {"notes": ["The highest energy at which K 3p holds most of the states is −11.68 eV, and the next band begins 0.50 eV above that. The highest energy at which Ba 5p holds most of the states is −10.28 eV, and the next band begins 7.10 eV above that."]}, "run_times": {"this_property": ["Our DFT code, r²SCAN single point with density of states, 2 runs (22 atoms, 4×4×4 k-mesh, 8×8×8 k-mesh for the density of states): 56 to 66 s each on 16 vCPUs (Intel Xeon).", "Of these, the runs added for the analysis of the shells (methods run: r²SCAN) used 18 vCPU-minutes.", "Of these, the runs added for the analysis of the band edges (methods run: r²SCAN) used 15 vCPU-minutes.", "A calculation may also rest on runs that weren't added for it."]}}